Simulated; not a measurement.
{"series": "Adsorption of NH2 on AlN(0001)", "what_changes": "how the surface is ended", "about": "These values are gathered from the members' own records, and the series may have further members that aren't given here. A pair of members is compared in the methods that have both. The methods disagree on it if two put it in opposite orders, each by more than any stated margin, and it's otherwise too close to tell if one is within that margin. Signs are counted likewise. A percentage is null where the mean size is within the margin. Agreement between methods doesn't show that they're right.", "quantities": [{"quantity": "adsorption energy, in eV", "methods_and_checks": ["Plane-wave PAW DFT, with one adsorbate in a periodic slab's cell. A learned potential proposed the poses, r²SCAN+rVV10 relaxed the best, and the other functionals took its lowest structure, which they relaxed again on metals and left as it was elsewhere, so another form may be lower in them. Each value is for the lowest structure found in which the adsorbate stays whole, counted from the clean slab and the free adsorbate, and is negative for binding. A member that reacted in every start, or in effect in its lowest structure, is missing. Reactions weren't searched for and no barrier was calculated, so a member with no remark on a lower product may be only metastable too. Members can also differ in their cell, as each one's coverage shows, and unlike surfaces in their slab's thickness and in how fully they're ended."], "members": [{"member": "AlN(0001), with three F for every four top Al atoms", "note": "1.0 per nm²; N bonded to the surface's Al at 1.93 Å, hydrogen-bonded, with 4 Al–F bonds of the slab opened; its class is unchecked against measurements", "r²SCAN+rVV10": -2.36, "rev-vdW-DF2": -2.1, "RPBE-D3": -2.12, "HSE06-D3": -2.31, "ωB97M-V": -2.16}, {"member": "AlN(0001), with NH₂ on three in four of the top Al atoms and NH₃ on the rest", "note": "1.0 per nm²; hydrogen-bonded; its class is unchecked against measurements", "r²SCAN+rVV10": -0.23, "rev-vdW-DF2": -0.28, "RPBE-D3": -0.24, "HSE06-D3": -0.18, "ωB97M-V": -0.16}, {"member": "AlN(0001), with OH on three in four of the top Al atoms and H₂O on the rest", "note": "1.0 per nm²; hydrogen-bonded; counted from a metastable form of the clean slab; its class is unchecked against measurements", "r²SCAN+rVV10": -0.49, "rev-vdW-DF2": -0.49, "RPBE-D3": -0.42, "HSE06-D3": -0.43, "ωB97M-V": -0.33}], "agreement": {"margin": 0.05, "all methods": {"on_each_member's_sign": {"agree": 3, "disagree": 0}, "on_each_pair's_order": {"agree": 3, "disagree": 0}}, "rev-vdW-DF2 against r²SCAN+rVV10": {"on_each_member's_sign": {"agree": 3, "disagree": 0}, "on_each_pair's_order": {"agree": 3, "disagree": 0}, "mean_difference": 0.07, "mean_absolute_difference_as_percent_of_the_mean_size": 10.1, "mean_absolute_difference_in_changes_between_members_as_percent_of_their_mean_size": 14.6}, "RPBE-D3 against r²SCAN+rVV10": {"on_each_member's_sign": {"agree": 3, "disagree": 0}, "on_each_pair's_order": {"agree": 3, "disagree": 0}, "mean_difference": 0.1, "mean_absolute_difference_as_percent_of_the_mean_size": 10.4, "mean_absolute_difference_in_changes_between_members_as_percent_of_their_mean_size": 11.7}, "HSE06-D3 against r²SCAN+rVV10": {"on_each_member's_sign": {"agree": 3, "disagree": 0}, "on_each_pair's_order": {"agree": 3, "disagree": 0}, "mean_difference": 0.0533, "mean_absolute_difference_as_percent_of_the_mean_size": 5.2, "mean_absolute_difference_in_changes_between_members_as_percent_of_their_mean_size": 0.5}, "ωB97M-V against r²SCAN+rVV10": {"on_each_member's_sign": {"agree": 3, "disagree": 0}, "on_each_pair's_order": {"agree": 3, "disagree": 0}, "mean_difference": 0.143, "mean_absolute_difference_as_percent_of_the_mean_size": 14.0, "mean_absolute_difference_in_changes_between_members_as_percent_of_their_mean_size": 6.1}}}]}